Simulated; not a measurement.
{"material": "I4/mmm Pt₂Si(112) on Pnma GdScO₃(100)", "family": "metals on semiconductors and insulators", "design": {"substrate": "GdScO3", "film": "Pt2Si", "fit": 1}, "method": "One abrupt interface between two stoichiometric slabs in vacuum, at 0 K, with the film strained to the substrate. Indices are on the axes of each space group's standard setting. Each crystal was relaxed beforehand in r²SCAN+rVV10 in VASP. The learned potential PET-MAD ranked its faces and endings, and with D3 chose the arrangement, and but for magnetic metals and some other magnets set the film's thinning and inner displacements and each slab's far face, which DFT holds as they are. r²SCAN+rVV10 in our DFT code (PAW, 480 eV, dipole correction) relaxed up to 6 Å on each side of the interface, and the same atoms of each slab alone, for up to three pairs of endings. The values are those of the pair with the highest work of separation less the cost of its two cuts, which is the potential's less what the bare slabs gain in DFT. Band edges are those of the unstrained bulk crystals in HSE06, plus any spin–orbit shift from r²SCAN in VASP, lined up by the atoms' potentials in each slab's middle, and followed to the interface along any field there.", "check_against_measurements": {"summary": "The barriers were compared with published measurements on 249 pairs, whatever face was measured and with a pair's two barriers related by its measured gap, and were 0.45 eV off for electrons and 0.53 for holes (root mean square), with the largest misses on wide gaps. Their differences between two substrates under one metal beat predicting none, though for electrons only narrowly without the gaps of over 5 eV, but those between two metals on one substrate didn't: they were 0.44 eV off against 0.38, though 70% of those measured at 0.2 eV or more had the right sign. The works were compared with those of 62 pairs, mostly from liquid drops on ceramics or glass and then raised by 28% (the median by which the solid metals' calculated surface energies exceed their liquids' measured surface tensions), and were 0.76 J/m² too high on average, most of all on nitrides, SiC and diamond, and their differences were worse than predicting none (1.04 against 0.54 J/m²). The dipole is unchecked. Where two metals' barriers were calculated to differ by 0.65 eV or more, the measured difference was typically a third of that, so a ranking of metals is the calculation's, and may not hold in real contacts. The 25 electron barriers that were calculated at 0.6 eV or less, with 1.5 eV or more for holes, were 0.5 eV too low on average. About a fifth of the library was added after this comparison: most of its magnets, ordered alloys and semimetals, every crystal of over 24 atoms, and those with Pr, Nd or a noble gas. Eleven electron barriers with those metals, seven of them Cr's, were then 0.77 eV off, or 0.43 without Cr on BN, which was 2.2 eV too low. Three more were stopped unfinished.", "properties": {"electron barrier": {"bar": "missed, with an error in a change of substrate of 0.63 eV, against a bar of 0.40 and 1.31 for predicting no change", "least_change_taken_as_resolved": "0.65 eV"}, "hole barrier": {"bar": "missed, with an error in a change of substrate of 0.80 eV, against a bar of 0.40 and 1.71 for predicting no change", "least_change_taken_as_resolved": "0.8 eV"}}, "failed": {"a barrier's change between two metals on one substrate": "an error of 0.44 eV, against a bar of 0.40 and 0.38 for predicting no change", "work of separation": "an error in a change of 1.04 J/m², against a bar of 0.45 and 0.54 for predicting no change"}}, "known_limit": "Against measurements of liquid metals on crystals with a gap, this method's works of separation did worse than predicting no change. They are those of ideal, clean faces, and can be many times the measured ones, above all on diamond, SiC and nitrides. Where our DFT code holds a lanthanide's 4f shell in the core, it uses pslibrary's PAW files with an added f projector. That projector was set by agreement with VASP, so a repeat in VASP isn't wholly independent.", "warnings": ["The 4f electrons of Gd are held in the core, as for a trivalent atom, by pslibrary's PAW files with an added f projector that was set by agreement with VASP.", "Nothing tests how far the two crystals would react in time, or whether this interface could be grown. Other faces, endings or oxygen contents can give very different values."], "substrate": {"formula": "GdScO3", "space_group": "Pnma", "lattice_lengths_A": [5.74, 7.91, 5.451], "face": "(100)", "cells_in_the_ending": 1, "outer_planes_before_relaxing": "O₂, GdO at 0.8 Å, Sc₂O at 1.2 Å, Gd at 1.5 Å", "on_the_relaxed_bare_face": "each element's outermost atom lies at a depth of 0.0 Å for O, 0.7 Å for Gd and 0.9 Å for Sc", "hse06_gap_eV": 6.28, "r2scan_rvv10_gap_without_spin_orbit_coupling_eV": 5.03, "spin_orbit_coupling_included": true, "bare_ionisation_energy_eV": 7.05, "bare_electron_affinity_eV": 0.76}, "film": {"formula": "Pt2Si", "space_group": "I4/mmm", "lattice_lengths_A": [3.938, 3.938, 5.954], "face": "(112)", "cells_in_the_ending": 1, "outer_planes_before_relaxing": "Pt₂Si, Pt₂Si at 2.0 Å", "on_the_relaxed_bare_face": "each element's outermost atom lies at a depth of 0.0 Å for Si and 0.1 Å for Pt", "note": "The lattice lengths are the unstrained crystal's, and the bare levels the strained film's.", "bare_work_function_eV": 5.4}, "fit": "2 cells of Pt₂Si(112) on 1 of GdScO₃(100), with [1-10] along [001], in 43.1 Å² and 106 atoms; the film is strained by −2.1% and −3.0% in the plane and +2.6% along its normal", "values": {"electron_barrier_eV": 2.48, "hole_barrier_eV": 3.81, "work_of_separation_J_per_m2": 1.66, "shortest_distance_across_A": 1.74, "interface_dipole_eV": 2.16}, "standard_errors": {}, "definitions": {"electron_barrier_eV": "The substrate's conduction edge less the Fermi level.", "hole_barrier_eV": "The Fermi level less the substrate's valence edge.", "work_of_separation_J_per_m2": "The energy to part the interface into two relaxed slabs, with the film still strained.", "shortest_distance_across_A": "The shortest distance between an atom of the substrate and one of the film.", "interface_dipole_eV": "How far joining raises the film's levels against the substrate's, from where a common vacuum level puts them."}, "search": ["the learned potential PET-MAD, with D3's dispersion, relaxed 32 placings, and has a work of separation of 1.85 J/m² for this one", "GdScO₃ ends, before relaxing and in one cell of its face, in O₂, GdO at 0.8 Å, Sc₂O at 1.2 Å, Gd at 1.5 Å", "Pt₂Si ends, before relaxing and in one cell of its face, in Pt₂Si, Pt₂Si at 2.0 Å", "the potential has no spin, and was given Y in place of Gd"], "other_endings": [], "bonding": "shortest distance across 1.74 Å (Si–O, the film's atom first); contacts within 1.17 times their covalent radii and 0.7 Å of both atoms' shortest: Si–O 4.6 per nm² at 1.74 Å, Pt–Gd 7.0 per nm² at 2.90–3.59 Å, Pt–Sc 9.3 per nm² at 3.39–3.58 Å", "structure": {"cell_A": [[5.451, 0.0, 0.0], [0.0, 7.91, 0.0], [0.0, 0.0, 44.8]], "symbols": "O O Gd O Sc Sc O Gd O O O O Gd O Sc Sc O Gd O O O O Gd O Sc Sc O Gd O O O O Gd O Sc Sc O Gd O O O O Gd O Sc Sc O Gd O O O O Gd O Sc Sc O Gd O O O O Gd O Sc Sc O Gd O O Pt Pt Si Pt Pt Si Pt Pt Si Pt Pt Si Pt Pt Si Pt Pt Si Pt Pt Si Pt Pt Si Pt Pt Si Pt Pt Si Pt Pt Si Pt Pt Si", "substrate_atoms": 70, "positions_from_the_learned_potential_A": [[3.46, 3.82, 6.85], [3.46, 0.14, 6.85], [2.82, 5.93, 7.53], [0.58, 1.98, 7.29], [5.28, 0.12, 7.7], [5.28, 3.84, 7.7], [4.93, 5.93, 7.86], [2.66, 1.98, 7.84], [1.58, 4.5, 8.79], [1.58, 7.36, 8.79], [4.43, 3.44, 9.44], [4.43, 0.51, 9.44], [0.15, 5.93, 10.12], [2.0, 1.98, 10.12], [2.69, 0.02, 10.47], [2.69, 3.94, 10.47], [3.4, 5.93, 10.71], [5.34, 1.98, 10.86], [1.07, 4.5, 11.62], [1.07, 7.37, 11.62], [3.77, 3.44, 12.21], [3.77, 0.51, 12.21], [2.63, 5.93, 12.97], [0.68, 1.98, 13.03], [0.0, 0.0, 13.33], [0.0, 3.95, 13.33], [4.77, 5.93, 13.62], [2.83, 1.98, 13.68], [1.68, 4.47, 14.44], [1.68, 7.4, 14.44], [4.41, 3.44, 15.08], [4.41, 0.51, 15.08], [0.1, 5.93, 15.84], [2.05, 1.98, 15.9], [2.73, 0.0, 16.2], [2.73, 3.95, 16.2], [3.41, 5.93, 16.49], [5.35, 1.98, 16.55], [1.04, 4.47, 17.31], [1.04, 7.4, 17.31], [3.77, 3.44, 17.95], [3.77, 0.51, 17.95], [2.63, 5.93, 18.71], [0.68, 1.98, 18.77], [0.0, 0.0, 19.07], [0.0, 3.95, 19.07], [4.77, 5.93, 19.36], [2.83, 1.98, 19.42], [1.68, 4.47, 20.18], [1.68, 7.4, 20.18], [4.4, 3.44, 20.81], [4.4, 0.52, 20.81], [0.11, 5.93, 21.54], [2.05, 1.98, 21.62], [2.73, 7.9, 21.9], [2.73, 3.96, 21.91], [3.44, 5.93, 22.26], [5.35, 1.98, 22.21], [1.05, 4.5, 23.02], [1.05, 7.35, 23.02], [3.81, 3.43, 23.66], [3.81, 0.51, 23.66], [2.7, 5.93, 24.41], [0.65, 1.97, 24.31], [0.02, 7.88, 24.72], [0.02, 3.98, 24.72], [4.82, 5.93, 25.04], [2.71, 1.97, 25.0], [1.92, 4.16, 25.58], [1.92, 7.7, 25.59], [3.22, 0.11, 37.86], [0.48, 0.11, 37.87], [4.58, 2.09, 37.95], [0.47, 2.06, 35.82], [3.22, 2.06, 35.82], [1.85, 0.08, 35.9], [3.2, 0.03, 33.78], [0.5, 0.03, 33.77], [4.57, 2.01, 33.79], [0.46, 1.99, 31.69], [3.21, 1.99, 31.77], [1.83, 0.02, 31.71], [3.27, 0.04, 29.8], [0.56, 0.0, 29.58], [4.61, 1.98, 29.53], [0.02, 1.98, 27.29], [2.74, 1.98, 27.89], [1.59, 7.89, 27.26], [3.22, 4.07, 37.86], [0.48, 4.07, 37.87], [4.58, 6.05, 37.95], [0.47, 6.02, 35.82], [3.22, 6.02, 35.82], [1.85, 4.04, 35.9], [3.2, 3.99, 33.78], [0.5, 3.99, 33.77], [4.57, 5.96, 33.79], [0.46, 5.95, 31.7], [3.21, 5.95, 31.75], [1.83, 3.96, 31.71], [3.27, 3.92, 29.8], [0.56, 3.95, 29.58], [4.56, 5.94, 29.59], [5.28, 5.92, 27.38], [2.51, 5.93, 28.15], [1.6, 3.98, 27.26]], "relaxed_positions_A": [[3.46, 3.82, 6.85], [3.46, 0.14, 6.85], [2.82, 5.93, 7.53], [0.58, 1.98, 7.29], [5.28, 0.12, 7.7], [5.28, 3.84, 7.7], [4.93, 5.93, 7.86], [2.66, 1.98, 7.84], [1.58, 4.5, 8.79], [1.58, 7.36, 8.79], [4.43, 3.44, 9.44], [4.43, 0.51, 9.44], [0.15, 5.93, 10.12], [2.0, 1.98, 10.12], [2.69, 0.02, 10.47], [2.69, 3.94, 10.47], [3.4, 5.93, 10.71], [5.34, 1.98, 10.86], [1.07, 4.5, 11.62], [1.07, 7.37, 11.62], [3.77, 3.44, 12.21], [3.77, 0.51, 12.21], [2.63, 5.93, 12.97], [0.68, 1.98, 13.03], [0.0, 0.0, 13.33], [0.0, 3.95, 13.33], [4.77, 5.93, 13.62], [2.83, 1.98, 13.68], [1.68, 4.47, 14.44], [1.68, 7.4, 14.44], [4.41, 3.44, 15.08], [4.41, 0.51, 15.08], [0.1, 5.93, 15.84], [2.05, 1.98, 15.9], [2.73, 0.0, 16.2], [2.73, 3.95, 16.2], [3.41, 5.93, 16.49], [5.35, 1.98, 16.55], [1.04, 4.47, 17.31], [1.04, 7.4, 17.31], [3.77, 3.44, 17.95], [3.77, 0.51, 17.95], [2.63, 5.93, 18.71], [0.68, 1.98, 18.77], [0.0, 0.0, 19.07], [0.0, 3.95, 19.07], [4.77, 5.93, 19.36], [2.83, 1.98, 19.42], [1.68, 4.47, 20.18], [1.68, 7.4, 20.18], [4.4, 3.46, 20.8], [4.4, 0.5, 20.8], [0.1, 5.93, 21.58], [2.08, 1.98, 21.65], [2.73, 7.91, 21.93], [2.73, 3.96, 21.93], [3.39, 5.93, 22.23], [5.35, 1.98, 22.26], [1.05, 4.45, 23.04], [1.05, 7.41, 23.04], [3.83, 3.47, 23.67], [3.83, 0.49, 23.67], [2.71, 5.93, 24.45], [0.6, 1.98, 24.4], [0.02, 7.87, 24.78], [0.02, 3.99, 24.78], [4.86, 5.93, 24.95], [2.7, 1.98, 25.04], [1.92, 4.13, 25.64], [1.92, 7.73, 25.64], [3.21, 0.09, 38.01], [0.47, 0.1, 38.01], [4.56, 2.07, 38.1], [0.46, 2.04, 35.97], [3.2, 2.04, 35.97], [1.83, 0.06, 36.04], [3.18, 0.01, 33.92], [0.48, 0.01, 33.92], [4.56, 1.99, 33.93], [0.45, 1.98, 31.83], [3.21, 1.98, 31.88], [1.82, 0.01, 31.84], [3.19, 0.03, 29.88], [0.5, 0.03, 29.73], [4.56, 1.98, 29.7], [0.13, 1.98, 27.5], [2.83, 1.98, 27.94], [1.7, 7.87, 27.37], [3.21, 4.05, 38.01], [0.47, 4.05, 38.01], [4.56, 6.03, 38.1], [0.46, 6.0, 35.97], [3.2, 6.0, 35.97], [1.83, 4.02, 36.04], [3.18, 3.97, 33.92], [0.48, 3.97, 33.92], [4.56, 5.94, 33.93], [0.46, 5.94, 31.85], [3.2, 5.94, 31.89], [1.82, 3.95, 31.84], [3.19, 3.93, 29.88], [0.5, 3.92, 29.73], [4.56, 5.93, 29.85], [5.7, 5.93, 27.77], [2.93, 5.93, 28.04], [1.7, 3.99, 27.37]], "largest_force_eV_per_A": 0.051}, "run_times": ["structure search with the learned potential PET-MAD and D3 (106 atoms): 158 s on 16 vCPUs (AMD EPYC).", "r²SCAN+rVV10 potentials and edges of a bulk crystal in our DFT code (20 atoms): 10 s on 16 vCPUs (AMD EPYC).", "HSE06 band edges of a bulk crystal in our DFT code (20 atoms): 62 s on 60 vCPUs (AMD EPYC).", "r²SCAN+rVV10 relaxation of a slab in our DFT code, 2 runs (70 to 106 atoms): 115 to 1,773 s each on 16 vCPUs (AMD EPYC, Intel Xeon).", "r²SCAN+rVV10 single point of a slab in our DFT code, 2 runs (70 to 106 atoms): 111 to 882 s each on 16 vCPUs (AMD EPYC, Intel Xeon).", "r²SCAN+rVV10 relaxation of a slab in our DFT code (36 atoms): 71 s on 16 vCPUs (Intel Xeon).", "r²SCAN+rVV10 single point of a slab in our DFT code (36 atoms): 54 s on 16 vCPUs (Intel Xeon)."]}